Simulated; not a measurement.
{"subject": "Diffusion of C along the Σ9 (114)[1-10] symmetric tilt boundary of Mo (bcc)", "series": ["Solutes and the host's own atoms diffusing along the Σ9 (114)[1-10] symmetric tilt boundary of Mo (bcc), in which the moving element changes", "Diffusion of C along grain boundaries of Mo (bcc), in which the boundary changes", "Diffusion of C along the Σ9 (114)[1-10] symmetric tilt boundary of metals, in which the host changes"], "method": "Plane-wave PAW r²SCAN, at a cutoff of 450 eV, with no spin–orbit coupling, zero-point energy, tunnelling or entropy. The periodic cell has 144 sites and one defect, 8.9 Å from its images. Its size is fixed, as are the atoms at its second boundary, 13.6 Å away. The perfect crystal's cell has 128 sites, and meshes that are about as dense. A learned potential proposed the defect's forms and the hops between them, some of several atoms at once, within about 4.5 Å of the boundary. An optimiser of ours then relaxed on r²SCAN's forces the forms that might be lowest, and the forms and saddles of the lowest routes, aiming at 0.03 eV/Å, on 5 k-points and with a Gaussian smearing of 0.25 eV. Those runs had no spin. Hops in which atoms pass from site to site in a ring round the cell were left out. Each relaxed hop was traced from end to end, in steps that move no atom by more than about 1 Å, so a short one may have no points but its ends and its top. No frequencies were calculated. Each energy is a single point on 24 k-points, with a search for lower electronic states, extrapolated from a smearing of 0.15 eV. There the program solves a few k-points and interpolates to the rest, and the search's trials take a coarser mesh. The other methods are such single points on r²SCAN's deciding structures, on 24 k-points, scaled to their own volume of Mo: PBEsol (390 eV, lengths × 0.9932) and RPBE (390 eV, lengths × 1.008). Lengths, charges and moments are r²SCAN's. A route is a chain of hops that carries C on without end, at least partly along the named direction, and its migration barrier is its highest point over that defect's lowest form. Each activation energy counts from the lowest state in its own cell, so where the boundary binds the mover it can have a higher one than the crystal and still carry more. An activation energy adds the cost of forming that defect from the lowest state of C in the same cell, with the host's atoms taken from or given to the perfect crystal. C was made to travel only as an interstitial.", "known_errors": "In random cases without a gap, a second search, twice as hard and on another potential, changed the easiest direction's value by 0.03 eV on average (2% of the mean value), and by over 0.1 eV in 4 of 32, and the other direction's by 0.02 eV on average (1% of the mean value), and by over 0.1 eV in 3 of 32. In tests, mostly of metals' grain boundaries, a new search in a cell of about twice the area changed the easiest direction's value by 0.15 eV on average (8% of the mean value), and by over 0.1 eV in 7 of 12, and the other direction's by 0.13 eV on average (6% of the mean value), and by over 0.1 eV in 3 of 11. One ordered boundary or interface at 0 K isn't a real one, which is more disordered and has many routes.", "lab_check": "This sort missed its lab check, of activation energies in metals. Differences between guests in one metal were off by 0.41 eV, or 148% of their measured size. Differences between metals' self-diffusion were off by 0.50 eV, or 54% of their measured size. Most guests' measurements are of the triple product, which includes segregation, and were compared with the route's top over the guest in the perfect crystal. The median of three of our higher-energy boundaries stood for a polycrystal. Each was taken in its easiest direction, though a real polycrystal needs the harder ones too.", "clean_boundary": {"method": "r²SCAN", "crystal": "bcc", "sigma": 9, "disorientation_deg": 38.94, "energy_J_m2": 2.092, "excess_volume_A": 0.28, "work_of_separation_J_m2": 4.62, "roomiest_hole_radius_A": 2.16, "roomiest_hole_radius_in_the_bulk_A": 1.76, "repeat_in_coincidence_cells": 1, "found_by": "A search of 4,079 trials on interatomic potentials, ranked by the learned PET-MAD, varied the grains' slide, the boundary's number of atoms and its repeat, at the crystal's composition. r²SCAN relaxed the lowest candidates, and this is the lowest of those that ended soundly, or the simplest that ties with it."}, "in_the_perfect_crystal": [{"defect": "C on a site", "searched": {"PET-MAD": {"starts": 5, "forms": 1}, "r²SCAN": {"forms": 1}}, "forms": [{"form": "A", "C": {"neighbours_A": {"Mo": [2.12, 2.12, 2.12, 2.12, 2.12]}, "next_atom_beyond_those_A": 3.42, "Voronoi_volume_A3": 13.0, "from_the_nearest_Mo_site_A": 1.31, "Bader_charge_e": -1.35}, "over_the_lowest_form_eV": {"r²SCAN": 0.0}}], "lowest_form_over_the_lowest_state_of_C_here_eV": {"r²SCAN": 1.39, "PBEsol": 1.29, "RPBE": 1.24}}, {"defect": "C as an interstitial", "searched": {"PET-MAD": {"starts": 18, "forms": 1, "paths": 9}, "r²SCAN": {"forms": 1, "paths": 1}}, "forms": [{"form": "A", "C": {"neighbours_A": {"Mo": [1.94, 1.94, 2.18, 2.18, 2.18, 2.18]}, "next_atom_beyond_those_A": 3.54, "Voronoi_volume_A3": 9.2, "Bader_charge_e": -1.55}, "over_the_lowest_form_eV": {"r²SCAN": 0.0}}], "lowest_form_over_the_lowest_state_of_C_here_eV": {"r²SCAN": 0.0, "PBEsol": 0.0, "RPBE": 0.0}, "main_hops": [{"hop": 1, "between_forms": ["A", "A"], "atoms_that_move_A": [["C", 1.58]], "C_at_the_top": {"neighbours_A": {"Mo": [1.98, 1.99, 1.99, 1.99]}, "next_atom_beyond_those_A": 2.82, "Voronoi_volume_A3": 10.2, "Bader_charge_e": -1.39}, "top_over_its_two_ends_eV": {"r²SCAN": [1.32, 1.32]}, "top_over_the_lowest_form_eV": {"r²SCAN": 1.32}}], "lowest_route_in_any_direction": {"hops_in_a_repeat": 2, "repeat_A": 3.15, "highest_hop": 1, "migration_barrier_eV": {"r²SCAN": 1.32, "PBEsol": 1.33, "RPBE": 1.24}}}], "at_the_boundary": [{"defect": "C on a site", "searched": {"PET-MAD": {"starts": 28, "forms": 11}, "r²SCAN": {"forms": 1}}, "forms": [{"form": "A", "C": {"height_A": 1.76, "neighbours_A": {"Mo": [2.03, 2.1, 2.17, 2.2, 2.21, 2.21]}, "next_atom_beyond_those_A": 3.31, "Voronoi_volume_A3": 10.1, "from_the_nearest_Mo_site_A": 1.5, "Bader_charge_e": -1.54}, "over_the_lowest_form_eV": {"r²SCAN": 0.0}}]}, {"defect": "C as an interstitial", "searched": {"PET-MAD": {"starts": 102, "forms": 43, "paths": 1523}, "r²SCAN": {"forms": 14, "paths": 11, "further_tops_looked_at": 26}}, "forms": [{"form": "A", "C": {"height_A": 0.1, "neighbours_A": {"Mo": [2.15, 2.16, 2.22, 2.23, 2.24, 2.26, 2.29]}, "next_atom_beyond_those_A": 3.39, "Voronoi_volume_A3": 9.9, "Bader_charge_e": -1.54}, "over_the_lowest_form_eV": {"r²SCAN": 0.0}}, {"form": "B", "C": {"height_A": 0.1, "neighbours_A": {"Mo": [2.16, 2.16, 2.22, 2.23, 2.24, 2.27, 2.29]}, "next_atom_beyond_those_A": 3.4, "Voronoi_volume_A3": 9.9, "Bader_charge_e": -1.54}, "over_the_lowest_form_eV": {"r²SCAN": 0.0}}, {"form": "C", "C": {"height_A": 1.8, "neighbours_A": {"Mo": [2.05, 2.09, 2.17, 2.18, 2.2, 2.21]}, "next_atom_beyond_those_A": 3.32, "Voronoi_volume_A3": 10.1, "Bader_charge_e": -1.53}, "over_the_lowest_form_eV": {"r²SCAN": 0.76}}, {"form": "D", "C": {"height_A": 1.79, "neighbours_A": {"Mo": [2.05, 2.09, 2.18, 2.2, 2.21, 2.21]}, "next_atom_beyond_those_A": 3.29, "Voronoi_volume_A3": 10.2, "Bader_charge_e": -1.52}, "over_the_lowest_form_eV": {"r²SCAN": 0.79}}, {"form": "E", "C": {"height_A": 0.87, "neighbours_A": {"Mo": [2.02, 2.03, 2.11, 2.14, 2.29, 2.51]}, "next_atom_beyond_those_A": 3.42, "Voronoi_volume_A3": 11.0, "Bader_charge_e": -1.45}, "over_the_lowest_form_eV": {"r²SCAN": 1.22}}, {"form": "F", "C": {"height_A": 2.63, "neighbours_A": {"Mo": [2.06, 2.07, 2.12, 2.14, 2.14, 2.24]}, "next_atom_beyond_those_A": 3.52, "Voronoi_volume_A3": 10.4, "Bader_charge_e": -1.52}, "host_atoms_well_off_their_sites": 1, "over_the_lowest_form_eV": {"r²SCAN": 2.42}}, {"form": "G", "C": {"height_A": 2.65, "neighbours_A": {"Mo": [1.98, 2.05, 2.1, 2.15, 2.15, 2.31]}, "next_atom_beyond_those_A": 3.57, "Voronoi_volume_A3": 10.2, "Bader_charge_e": -1.52}, "host_atoms_well_off_their_sites": 1, "over_the_lowest_form_eV": {"r²SCAN": 2.54}}], "lowest_form_over_the_lowest_state_of_C_here_eV": {"r²SCAN": 0.0, "PBEsol": 0.0, "RPBE": 0.0}, "main_hops": [{"hop": 1, "between_forms": ["E", "B"], "atoms_that_move_A": [["C", 1.58]], "C_at_the_top": {"height_A": 0.53, "neighbours_A": {"Mo": [1.99, 2.04, 2.18, 2.27, 2.3]}, "next_atom_beyond_those_A": 2.78, "Voronoi_volume_A3": 11.4, "Bader_charge_e": -1.37}, "top_over_its_two_ends_eV": {"r²SCAN": [0.16, 1.38]}, "top_over_the_lowest_form_eV": {"r²SCAN": 1.38}}, {"hop": 2, "between_forms": ["E", "D"], "atoms_that_move_A": [["C", 2.08]], "C_at_the_top": {"height_A": 1.38, "neighbours_A": {"Mo": [1.98, 2.01]}, "next_atom_beyond_those_A": 2.24, "Voronoi_volume_A3": 11.6, "Bader_charge_e": -1.35}, "top_over_its_two_ends_eV": {"r²SCAN": [0.43, 0.86]}, "top_over_the_lowest_form_eV": {"r²SCAN": 1.65}}, {"hop": 3, "between_forms": ["G", "F"], "atoms_that_move_A": [["Mo", 1.98]], "Mo_at_the_top": {"height_A": 0.86, "neighbours_A": {"C": [1.93]}, "next_atom_beyond_those_A": 2.4, "Voronoi_volume_A3": 15.2, "Bader_charge_e": 0.26}, "top_over_its_two_ends_eV": {"r²SCAN": [0.32, 0.44]}, "top_over_the_lowest_form_eV": {"r²SCAN": 2.87}}, {"hop": 4, "between_forms": ["F", "C"], "atoms_that_move_A": [["C", 2.85], ["Mo", 1.36]], "C_at_the_top": {"height_A": 2.13, "neighbours_A": {"Mo": [2.01, 2.03, 2.18]}, "next_atom_beyond_those_A": 2.6, "Voronoi_volume_A3": 12.3, "Bader_charge_e": -1.3}, "top_over_its_two_ends_eV": {"r²SCAN": [0.89, 2.56]}, "top_over_the_lowest_form_eV": {"r²SCAN": 3.32}}, {"hop": 5, "between_forms": ["E", "G"], "atoms_that_move_A": [["C", 2.15]], "C_at_the_top": {"height_A": 1.69, "neighbours_A": {"Mo": [1.96, 1.97, 2.17]}, "next_atom_beyond_those_A": 2.69, "Voronoi_volume_A3": 13.0, "Bader_charge_e": -1.26}, "top_over_its_two_ends_eV": {"r²SCAN": [2.24, 0.92]}, "top_over_the_lowest_form_eV": {"r²SCAN": 3.46}}], "lowest_route_along_[1-10]": {"hops_in_a_repeat": 4, "repeat_A": {"[1-10]": 4.46, "[22-1]": 0.0}, "highest_hop": 2, "migration_barrier_eV": {"r²SCAN": 1.65, "PBEsol": 1.77, "RPBE": 1.59}}, "lowest_route_along_[22-1]": {"hops_in_a_repeat": 5, "repeat_A": {"[1-10]": 2.23, "[22-1]": 4.73}, "highest_hop": 5, "migration_barrier_eV": {"r²SCAN": 3.46, "PBEsol": 3.57, "RPBE": 3.25}}}], "result": {"in the perfect crystal": {"carried_in_r²SCAN_by": "C as an interstitial", "activation_energy_eV": {"r²SCAN": 1.32, "PBEsol": 1.33, "RPBE": 1.24}}, "along [1-10]": {"carried_in_r²SCAN_by": "C as an interstitial", "activation_energy_eV": {"r²SCAN": 1.65, "PBEsol": 1.77, "RPBE": 1.59}}, "along [22-1]": {"carried_in_r²SCAN_by": "C as an interstitial", "activation_energy_eV": {"r²SCAN": 3.46, "PBEsol": 3.57, "RPBE": 3.25}}, "segregation_energy_eV_negative_if_bound": {"r²SCAN": -2.73, "PBEsol": -2.77, "RPBE": -2.5}, "easiest_top_over_the_lowest_state_in_the_perfect_crystal_eV": {"r²SCAN": -1.09, "PBEsol": -1.0, "RPBE": -0.9}, "easiest_direction_less_the_perfect_crystal_eV": {"r²SCAN": 0.33, "PBEsol": 0.44, "RPBE": 0.35}, "agreement": "The methods agree on the sign. In r²SCAN, PBEsol and RPBE the activation energy is higher along the boundary. They span 0.11 eV, or 25% of the largest.", "with_the_segregation_energy_counted": {"about": "That difference plus the segregation energy is the change in the activation energy of the flux of C, while it's dilute and in equilibrium with the perfect crystal. A strongly bound one soon fills its sites, and then gains less.", "easiest_direction_less_the_perfect_crystal_eV": {"r²SCAN": -2.41, "PBEsol": -2.33, "RPBE": -2.14}, "agreement": "The methods agree on the sign. In r²SCAN, PBEsol and RPBE that flux has a lower activation energy along the boundary. They span 0.27 eV, or 11% of the largest."}, "log10_rates": {"about": "The common logarithm of (kT/h) exp(−E/kT), per second, with that activation energy as E. The prefactor is assumed, and entropies and correlation are left out, so it may be off by a few powers of ten.", "at_100_C": {"easiest direction": {"r²SCAN": -9.4, "PBEsol": -11.0, "RPBE": -8.6, "spread": 2.4}, "perfect crystal": {"r²SCAN": -4.9, "PBEsol": -5.1, "RPBE": -3.9, "spread": 1.2}}, "at_400_C": {"easiest direction": {"r²SCAN": 0.8, "PBEsol": -0.1, "RPBE": 1.2, "spread": 1.3}, "perfect crystal": {"r²SCAN": 3.3, "PBEsol": 3.2, "RPBE": 3.9, "spread": 0.7}}}}, "structures": {"of": "C as an interstitial, at the boundary, relaxed in r²SCAN", "cell_A": [[8.9117, 0.0, 0.0], [0.0, 9.4523, 0.0], [0.0, 0.0, 27.2938]], "boundary_at_z_A": 13.65, "symbols": "Mo Mo Mo Mo Mo Mo Mo Mo Mo Mo Mo Mo Mo Mo Mo Mo Mo Mo Mo Mo Mo Mo Mo Mo Mo Mo Mo Mo Mo Mo Mo Mo Mo Mo Mo Mo Mo Mo Mo Mo Mo Mo Mo Mo Mo Mo Mo Mo Mo Mo Mo Mo Mo Mo Mo Mo Mo Mo Mo Mo Mo Mo Mo Mo Mo Mo Mo Mo Mo Mo Mo Mo Mo Mo Mo Mo Mo Mo Mo Mo Mo Mo Mo Mo Mo Mo Mo Mo Mo Mo Mo Mo Mo Mo Mo Mo Mo Mo Mo Mo Mo Mo Mo Mo Mo Mo Mo Mo Mo Mo Mo Mo Mo Mo Mo Mo Mo Mo Mo Mo Mo Mo Mo Mo Mo Mo Mo Mo Mo Mo Mo Mo Mo Mo Mo Mo Mo Mo Mo Mo Mo Mo Mo Mo C", "lowest_form_A": [[1.11, 3.7, 0.08], [1.11, 1.07, 0.3], [-1.11, 3.19, 1.47], [3.34, 0.53, 25.36], [-1.11, 3.08, 26.03], [5.57, 3.7, 0.08], [5.57, 1.07, 0.3], [3.34, 3.19, 1.47], [7.8, 0.53, 25.36], [3.34, 3.08, 26.03], [3.34, 8.43, 0.08], [3.34, 5.8, 0.3], [1.11, 7.92, 1.47], [5.57, 5.26, 25.36], [1.11, 7.8, 26.03], [7.8, 8.43, 0.08], [7.8, 5.8, 0.3], [5.57, 7.92, 1.47], [10.03, 5.26, 25.36], [5.57, 7.8, 26.03], [3.34, 0.62, 2.09], [1.12, 2.66, 2.86], [1.12, 0.05, 3.55], [3.34, 2.12, 4.34], [1.12, 4.24, 5.04], [1.12, 1.61, 5.81], [-1.11, 3.72, 6.52], [3.34, 1.07, 7.31], [1.11, 3.19, 8.01], [1.12, 0.56, 8.78], [-1.11, 2.66, 9.48], [3.34, 0.01, 10.28], [1.12, 2.14, 10.98], [-1.11, 4.2, 11.64], [3.34, 1.61, 12.37], [1.17, 0.95, 13.74], [1.04, 3.58, 13.78], [3.34, 1.58, 15.12], [-1.12, 4.16, 15.86], [1.11, 2.09, 16.51], [1.12, 4.69, 17.23], [-1.11, 2.6, 18.01], [1.12, 0.49, 18.71], [1.11, 3.11, 19.48], [3.34, 1.0, 20.18], [-1.11, 3.64, 20.98], [1.11, 1.53, 21.68], [1.12, 4.15, 22.44], [3.34, 2.03, 23.15], [-1.11, 4.69, 23.94], [1.12, 2.56, 24.65], [7.8, 0.62, 2.09], [5.57, 2.66, 2.86], [5.57, 0.05, 3.55], [7.8, 2.12, 4.34], [5.57, 4.24, 5.04], [5.57, 1.61, 5.81], [3.34, 3.72, 6.52], [7.8, 1.07, 7.31], [5.57, 3.19, 8.01], [5.57, 0.56, 8.78], [3.34, 2.68, 9.49], [7.8, -0.0, 10.27], [5.57, 2.14, 10.98], [3.34, 4.17, 11.68], [7.8, 1.64, 12.4], [5.52, 0.95, 13.74], [5.64, 3.58, 13.77], [7.8, 1.61, 15.08], [3.34, 4.13, 15.8], [5.57, 2.09, 16.51], [5.56, 4.69, 17.23], [3.34, 2.61, 18.01], [5.57, 0.49, 18.71], [5.57, 3.11, 19.48], [7.8, 1.0, 20.18], [3.34, 3.64, 20.98], [5.57, 1.53, 21.68], [5.57, 4.15, 22.44], [7.8, 2.03, 23.15], [3.34, 4.69, 23.94], [5.57, 2.56, 24.65], [5.57, 5.35, 2.08], [3.34, 7.38, 2.86], [3.34, 4.78, 3.56], [5.57, 6.85, 4.34], [3.34, 8.97, 5.05], [3.34, 6.34, 5.81], [1.11, 8.45, 6.52], [5.57, 5.8, 7.31], [3.34, 7.91, 8.02], [3.34, 5.29, 8.77], [1.12, 7.4, 9.49], [5.57, 4.75, 10.27], [3.34, 6.87, 11.0], [1.11, 8.89, 11.7], [5.57, 6.34, 12.38], [3.34, 5.69, 13.74], [3.34, 8.35, 13.83], [5.57, 6.29, 15.12], [1.1, 8.85, 15.76], [3.34, 6.81, 16.5], [3.34, 9.41, 17.2], [1.12, 7.34, 18.0], [3.34, 5.22, 18.72], [3.34, 7.84, 19.47], [5.57, 5.73, 20.18], [1.11, 8.37, 20.98], [3.34, 6.26, 21.69], [3.34, 8.88, 22.43], [5.57, 6.76, 23.15], [1.11, 9.41, 23.94], [3.34, 7.29, 24.65], [10.03, 5.35, 2.08], [7.8, 7.38, 2.86], [7.8, 4.78, 3.56], [10.03, 6.85, 4.34], [7.8, 8.97, 5.05], [7.8, 6.34, 5.8], [5.57, 8.45, 6.52], [10.03, 5.8, 7.31], [7.8, 7.92, 8.02], [7.8, 5.29, 8.76], [5.57, 7.4, 9.49], [10.03, 4.75, 10.27], [7.8, 6.88, 10.99], [5.58, 8.89, 11.7], [10.03, 6.33, 12.38], [7.8, 5.71, 13.75], [7.8, 8.4, 13.83], [10.03, 6.29, 15.12], [5.58, 8.85, 15.76], [7.8, 6.82, 16.51], [7.8, 9.4, 17.21], [5.57, 7.34, 18.0], [7.8, 5.22, 18.73], [7.8, 7.84, 19.47], [10.02, 5.73, 20.18], [5.57, 8.37, 20.98], [7.8, 6.26, 21.69], [7.8, 8.88, 22.43], [10.03, 6.76, 23.15], [5.57, 9.41, 23.94], [7.8, 7.28, 24.66], [-1.12, 3.47, 13.74]], "top_of_the_easiest_route_A": [[1.11, 3.7, 0.08], [1.11, 1.07, 0.3], [-1.11, 3.19, 1.47], [3.34, 0.53, 25.36], [-1.11, 3.08, 26.03], [5.57, 3.7, 0.08], [5.57, 1.07, 0.3], [3.34, 3.19, 1.47], [7.8, 0.53, 25.36], [3.34, 3.08, 26.03], [3.34, 8.43, 0.08], [3.34, 5.8, 0.3], [1.11, 7.92, 1.47], [5.57, 5.26, 25.36], [1.11, 7.8, 26.03], [7.8, 8.43, 0.08], [7.8, 5.8, 0.3], [5.57, 7.92, 1.47], [10.03, 5.26, 25.36], [5.57, 7.8, 26.03], [3.34, 0.62, 2.08], [1.11, 2.66, 2.86], [1.11, 0.06, 3.55], [3.34, 2.13, 4.34], [1.11, 4.25, 5.04], [1.11, 1.62, 5.8], [-1.12, 3.73, 6.52], [3.34, 1.09, 7.31], [1.11, 3.2, 8.01], [1.11, 0.57, 8.78], [-1.12, 2.69, 9.48], [3.33, 0.04, 10.28], [1.11, 2.15, 10.96], [-1.14, 4.21, 11.7], [3.34, 1.63, 12.38], [1.12, 1.16, 13.81], [1.08, 3.82, 13.2], [3.39, 1.57, 15.14], [-1.05, 4.11, 15.75], [1.13, 1.98, 16.66], [1.12, 4.68, 17.24], [-1.13, 2.6, 18.04], [1.12, 0.43, 18.78], [1.12, 3.09, 19.5], [3.35, 0.98, 20.19], [-1.11, 3.63, 20.99], [1.12, 1.52, 21.7], [1.12, 4.14, 22.44], [3.34, 2.02, 23.16], [-1.11, 4.68, 23.94], [1.12, 2.56, 24.66], [7.8, 0.62, 2.08], [5.57, 2.66, 2.86], [5.57, 0.06, 3.55], [7.8, 2.13, 4.34], [5.57, 4.25, 5.04], [5.57, 1.62, 5.81], [3.34, 3.73, 6.52], [7.8, 1.09, 7.31], [5.57, 3.2, 8.01], [5.56, 0.57, 8.78], [3.34, 2.69, 9.48], [7.8, 0.04, 10.28], [5.57, 2.15, 10.97], [3.36, 4.2, 11.7], [7.78, 1.62, 12.36], [5.57, 1.05, 13.75], [5.57, 3.66, 13.59], [7.78, 1.55, 15.14], [3.31, 4.12, 15.78], [5.58, 2.09, 16.51], [5.56, 4.67, 17.19], [3.36, 2.6, 18.03], [5.57, 0.47, 18.73], [5.57, 3.1, 19.48], [7.79, 0.98, 20.2], [3.35, 3.63, 20.99], [5.57, 1.52, 21.69], [5.57, 4.14, 22.44], [7.8, 2.02, 23.16], [3.34, 4.68, 23.95], [5.57, 2.55, 24.66], [5.57, 5.35, 2.08], [3.34, 7.39, 2.86], [3.34, 4.79, 3.55], [5.57, 6.86, 4.34], [3.34, 8.98, 5.04], [3.34, 6.35, 5.8], [1.11, 8.46, 6.52], [5.57, 5.82, 7.3], [3.34, 7.93, 8.02], [3.34, 5.3, 8.77], [1.11, 7.42, 9.47], [5.56, 4.77, 10.26], [3.34, 6.89, 10.97], [1.11, 8.93, 11.78], [5.56, 6.36, 12.37], [3.35, 5.78, 13.74], [3.3, 8.42, 13.57], [5.57, 6.31, 15.12], [1.12, 8.84, 15.74], [3.34, 6.8, 16.5], [3.35, 9.38, 17.22], [1.12, 7.32, 18.01], [3.35, 5.2, 18.72], [3.36, 7.82, 19.47], [5.57, 5.71, 20.18], [1.12, 8.35, 20.98], [3.34, 6.24, 21.69], [3.34, 8.86, 22.44], [5.57, 6.74, 23.15], [1.12, 9.4, 23.95], [3.34, 7.28, 24.66], [10.02, 5.35, 2.08], [7.8, 7.39, 2.86], [7.8, 4.79, 3.55], [10.02, 6.86, 4.34], [7.8, 8.98, 5.04], [7.8, 6.35, 5.8], [5.57, 8.46, 6.52], [10.02, 5.82, 7.29], [7.79, 7.93, 8.01], [7.79, 5.3, 8.77], [5.56, 7.42, 9.49], [10.02, 4.78, 10.22], [7.79, 6.89, 10.96], [5.56, 8.91, 11.73], [10.02, 6.39, 12.36], [7.78, 5.81, 13.74], [7.83, 8.43, 13.54], [10.03, 6.3, 15.12], [5.57, 8.86, 15.77], [7.8, 6.81, 16.5], [7.8, 9.39, 17.22], [5.58, 7.33, 18.0], [7.8, 5.2, 18.72], [7.79, 7.82, 19.48], [10.03, 5.71, 20.18], [5.57, 8.35, 20.98], [7.8, 6.24, 21.68], [7.8, 8.86, 22.44], [10.03, 6.74, 23.16], [5.57, 9.41, 23.94], [7.8, 7.28, 24.65], [0.8, 3.08, 15.02]]}, "run_times": ["search for forms and paths on the learned potential PET-MAD, 18 runs (128 to 145 atoms): 2 to 2,524 s each on 8 vCPUs (AMD EPYC, Intel Xeon).", "search for forms and paths on the learned potential PET-MAD (145 atoms): 6,071 s on 16 vCPUs (AMD EPYC).", "r²SCAN relaxations of forms, paths and saddles in the DFT code, in which at least one calculation stopped for want of memory, 17 runs: 592 to 2,588 s each on 8 vCPUs (AMD EPYC, AMD EPYC 9755, Intel Xeon).", "r²SCAN relaxations of forms, paths and saddles in the DFT code, 17 runs (144 to 145 atoms): 412 to 4,015 s each on 16 vCPUs (AMD EPYC, Intel Xeon, Intel Xeon 6975P-C).", "r²SCAN single point, with a search for lower electronic states, in the DFT code, 16 runs (128 to 145 atoms): 32 to 74 s each on one H100.", "PBEsol stresses of the perfect crystal, for its lattice, in the DFT code (1 atoms): 5 s on 16 vCPUs (AMD EPYC).", "PBEsol single point, with a search for lower electronic states, in the DFT code, 8 runs (128 to 145 atoms): 24 to 42 s each on one H100.", "RPBE stresses of the perfect crystal, for its lattice, in the DFT code (1 atoms): 4 s on 16 vCPUs (AMD EPYC).", "RPBE single point, with a search for lower electronic states, in the DFT code, 8 runs (128 to 145 atoms): 18 to 46 s each on one H100.", "r²SCAN relaxations of forms, paths and saddles in the DFT code, 27 runs (128 to 145 atoms): 47 to 4,017 s each on 8 vCPUs (AMD EPYC, AMD EPYC 9755, Intel Xeon).", "r²SCAN single point, with a search for lower electronic states, in the DFT code (144 atoms): 53 s on one H200.", "PBEsol single point, with a search for lower electronic states, in the DFT code (144 atoms): 1,923 s on 16 vCPUs (Intel Xeon Platinum 8259CL).", "RPBE single point, with a search for lower electronic states, in the DFT code (144 atoms): 747 s on 16 vCPUs (Intel Xeon 6975P-C).", "r²SCAN single point, with a search for lower electronic states, in the DFT code (128 atoms): 265 s on 16 vCPUs (AMD EPYC).", "PBEsol single point, with a search for lower electronic states, in the DFT code (128 atoms): 24 s on one H200.", "RPBE single point, with a search for lower electronic states, in the DFT code (128 atoms): 18 s on one H200."]}